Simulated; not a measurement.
{"formula": "Al2SnS4", "space_group": "Cccm", "property": "phonon spectrum", "method": {"name": "harmonic phonons by finite displacements in r²SCAN", "program": "Our DFT code for the forces and phonopy 4.13 for the interpolation, with our own scripts for the force constants and sums", "known_error": "In our tests of r²SCAN, 11 of 136 crystals with a measured structure had an imaginary mode, and in 7 crystals whose lowest mode was at 20i to 73i cm⁻¹, VASP's lay within 9 cm⁻¹ of it."}, "notes": ["The force constants are from frozen waves at 6 distinct wavevectors, on a superlattice that is at least 11 Å across.", "The LO–TO splitting is from Born charges and ε∞ found by perturbation theory in our DFT code with r²SCAN.", "The optical frequencies at Γ are without the shift of the longitudinal modes.", "The zone's boundary is listed only where a wave doubles the cell.", "The dispersion's lines are in the reciprocal axes of the conventional cell, and run from Γ up to the wave that doubles the primitive cell. A point with * is interpolated, which is least sure for the lowest branches, and can make a real mode imaginary. At ζ = 0 the longitudinal modes have their shift for that direction.", "A negative frequency is an imaginary one.", "Wavevectors q are in the reciprocal axes of the conventional cell. After ≡ comes the shortest equivalent one.", "The values leave out spin–orbit coupling.", "The remaining notes are on the crystal's structure and ground state.", "The gap in r²SCAN is typically 20 to 30% too narrow, by our tests."], "caution": "Some of these results are doubtful; see the notes after them.", "values": {"has_imaginary_modes": true, "most_imaginary_frequency_cm-1": -66, "most_imaginary_at": "q = (0, 0, 1/2)", "highest_frequency_cm-1": 519, "optical_frequencies_at_gamma_cm-1": [-66, -59, -44, -28, -7, 78, 86, 92, 106, 116, 118, 139, 155, 168, 173, 174, 180, 194, 196, 197, 201, 288, 288, 306, 313, 361, 361, 366, 375, 381, 381, 394, 395, 443, 446, 453, 485, 510, 511], "highest_longitudinal_frequency_at_gamma_cm-1": 512, "frequencies_at_zone_boundary_cm-1": {"q = (0, 0, 1/2)": [-66, -66, -20, -20, 41, 41, 66, 66, 70, 70, 104, 104, 121, 121, 155, 155, 164, 164, 177, 177, 197, 197, 210, 210, 288, 288, 309, 309, 361, 361, 370, 370, 381, 381, 394, 394, 450, 450, 483, 483, 510, 510], "q = (1, 0, 0) ≡ (0, 1, 0)": [-62, 28, 33, 37, 56, 71, 82, 99, 102, 105, 110, 117, 118, 127, 144, 149, 152, 163, 175, 195, 196, 196, 200, 204, 287, 287, 315, 331, 362, 363, 367, 369, 371, 378, 408, 411, 439, 472, 474, 489, 506, 513], "q = (1/2, 1/2, 0)": [-56, -53, -30, 39, 55, 66, 74, 92, 93, 116, 120, 130, 133, 134, 135, 137, 155, 164, 185, 188, 194, 206, 212, 213, 218, 222, 348, 349, 353, 355, 369, 374, 375, 382, 427, 439, 453, 460, 472, 474, 485, 519], "q = (1/2, 1/2, 1/2)": [-54, -35, 6, 28, 53, 58, 74, 99, 104, 111, 121, 133, 134, 134, 136, 148, 149, 153, 189, 189, 191, 205, 213, 213, 219, 222, 348, 349, 351, 353, 369, 375, 377, 382, 426, 439, 452, 456, 472, 484, 489, 503], "q = (1, 0, 1/2) ≡ (0, 1, 1/2)": [-34, -34, 47, 47, 69, 69, 90, 90, 97, 97, 103, 103, 123, 123, 150, 150, 166, 166, 180, 180, 197, 197, 200, 200, 287, 287, 323, 323, 363, 363, 370, 370, 373, 373, 410, 410, 456, 456, 480, 480, 511, 511]}, "dispersion_cm-1": {"(ζ, 0, 0)": {"ζ = 0": [-66, -59, -44, -28, 0, 0, 0, 59, 83, 86, 92, 106, 116, 118, 139, 155, 168, 173, 174, 180, 196, 197, 197, 201, 288, 288, 306, 313, 361, 361, 366, 375, 381, 381, 395, 414, 443, 453, 485, 510, 511, 512], "ζ = 1/2*": [-61, -32, 17, 26, 60, 60, 87, 88, 93, 98, 129, 129, 133, 135, 138, 144, 145, 154, 181, 189, 199, 205, 206, 206, 221, 227, 348, 350, 353, 357, 374, 375, 375, 375, 430, 433, 456, 457, 473, 473, 493, 517], "ζ = 1": [-62, 28, 33, 37, 56, 71, 82, 99, 102, 105, 110, 117, 118, 127, 144, 149, 152, 163, 175, 195, 196, 196, 200, 204, 287, 287, 315, 331, 362, 363, 367, 369, 371, 378, 408, 411, 439, 472, 474, 489, 506, 513]}, "(0, ζ, 0)": {"ζ = 0": [-66, -44, -28, -7, 0, 0, 0, 78, 86, 86, 106, 116, 117, 118, 139, 155, 168, 173, 174, 180, 194, 197, 201, 213, 288, 288, 306, 314, 361, 361, 366, 375, 381, 381, 394, 407, 443, 446, 482, 485, 510, 511], "ζ = 1/2*": [-47, -36, -15, 42, 46, 56, 70, 72, 97, 97, 102, 106, 117, 119, 143, 159, 159, 170, 172, 178, 199, 199, 204, 206, 286, 288, 310, 322, 362, 362, 366, 375, 375, 376, 402, 410, 441, 460, 479, 485, 508, 511], "ζ = 1": [-62, 28, 33, 37, 56, 71, 82, 99, 102, 105, 110, 117, 118, 127, 144, 149, 152, 163, 175, 195, 196, 196, 200, 204, 287, 287, 315, 331, 362, 363, 367, 369, 371, 378, 408, 411, 439, 472, 474, 489, 506, 513]}, "(0, 0, ζ)": {"ζ = 0": [-66, -59, -44, -7, 0, 0, 0, 78, 86, 92, 106, 116, 118, 118, 139, 155, 168, 173, 174, 180, 194, 196, 201, 218, 288, 288, 306, 313, 361, 361, 366, 375, 381, 381, 394, 395, 446, 453, 480, 485, 510, 511], "ζ = 1/4*": [-66, -63, -32, -11, 21, 26, 37, 73, 78, 95, 95, 113, 119, 121, 146, 155, 166, 170, 175, 179, 195, 197, 204, 215, 288, 288, 307, 312, 361, 361, 367, 373, 381, 381, 394, 395, 447, 452, 481, 484, 510, 511], "ζ = 1/3*": [-67, -64, -27, -14, 30, 33, 49, 70, 74, 88, 98, 111, 120, 122, 150, 156, 164, 168, 176, 179, 196, 197, 206, 214, 288, 288, 308, 311, 361, 361, 368, 372, 381, 381, 394, 395, 448, 451, 481, 484, 510, 510], "ζ = 1/2": [-66, -66, -20, -20, 41, 41, 66, 66, 70, 70, 104, 104, 121, 121, 155, 155, 164, 164, 177, 177, 197, 197, 210, 210, 288, 288, 309, 309, 361, 361, 370, 370, 381, 381, 394, 394, 450, 450, 483, 483, 510, 510]}}, "density_of_states": {"bin_width_cm-1": 40, "percent_of_modes": [4, 8, 11, 14, 8, 9, 2, 2, 7, 12, 5, 8, 6], "percent_imaginary": 5.6}, "mean_frequency_cm-1": null, "zero_point_energy_meV_per_atom": null, "vibrational_entropy_J_per_K_mol_atoms": null, "isochoric_heat_capacity_J_per_K_mol_atoms": null}, "structure": {"cell": {"a": 5.939, "b": 10.338, "c": 10.358}, "sites": [["Al", "8l", 0.0013, 0.2622, 0], ["Sn", "4a", 0, 0, 0.25], ["S", "8k", 0.25, 0.25, 0.1651], ["S", "8l", 0.2312, 0.9141, 0]], "relaxed_in": "r²SCAN", "starting_structure": "a guess, made by putting other elements into another crystal's structure, and relaxing or resizing it with learned potentials"}, "ground_state": {"method": "r²SCAN", "program": "our DFT code", "energy_above_hull_meV_per_atom": 38, "magnetic_order": "none"}, "notes_on_the_results": {"notes": ["There are imaginary modes at 6 of the 6 wavevectors that were calculated. The lowest calculated mode is 66i cm⁻¹ at q = (0, 0, 1/2). It has 75% of its kinetic energy on Sn and 20% on S, and moves the atoms mostly along b. Sn moves furthest. So the crystal would distort at 0 K, unless zero-point motion prevents it. Heat can make such a structure stable, which harmonic phonons can't show.", "The sums over the modes don't count as values, since they need every mode to be real. With every imaginary mode, which is 5.6% of all, taken as a real one of the same size, the sums over the zone give a mean frequency of 237 cm⁻¹, a zero-point energy of 44.2 meV per atom, and at 298 K an entropy of 30.4 and a heat capacity of 21.7 J/(K·mol of atoms). The lowest gap in the spectrum runs from 288 to 306 cm⁻¹."]}, "run_times": {"this_property": ["Our DFT code, r²SCAN single point, 58 runs: from 9 s (14 atoms, 128 k-points) to 26 s (28 atoms, 64 k-points) on 16 vCPUs, summing to 18 min.", "Our DFT code, r²SCAN DFPT permittivity and Born charges with their ground state (14 atoms, 48 k-points, further k-points of its own for the field's response): 30 s on 16 vCPUs (AMD EPYC).", "phonopy, phonon spectrum and thermal properties from given force constants (14 atoms): 3 s on 4 vCPUs (AMD EPYC).", "phonopy, phonon density of states from given force constants (14 atoms): 2 s on 4 vCPUs (AMD EPYC).", "phonopy, phonon dispersion from given force constants (14 atoms): 2 s on 4 vCPUs (AMD EPYC).", "Together these used 5.1 vCPU-hours."]}}